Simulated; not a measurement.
{"formula": "Ti3Mn8In", "space_group": "Cm", "property": "plasma frequency and Fermi velocity", "method": {"name": "r²SCAN", "program": "The DFT code and BoltzTraP2 26.3.1", "known_error": "In our tests on 28 metals, its plasma frequencies missed the measured ones by 13% in the median and were mostly too high, most of all in the magnets Fe and FeSn, at 1.7 and 2.6 times the measured."}, "notes": ["BoltzTraP2 interpolated the bands from 440 irreducible k-points. The sums over the Fermi surface are at 300 K, without spin–orbit coupling. The plasma frequency is Drude's, unscreened. All electrons are taken to have one mean free path λ, which isn't calculated. Correlations that make electrons heavier are left out.", "These are the figures of the magnetic order that is given, and can change much with that order.", "The remaining notes are on the crystal's structure and ground state.", "r²SCAN can give a metal moments that are too large, or that the real one lacks, and can choose the wrong order.", "r²SCAN's large moments on Mn made several metals' volumes over 5% too large in our tests."], "structure": {"cell": {"a": 8.652, "b": 5.134, "c": 8.02, "beta": 90.49}, "sites": [["Ti", "2a", 0, 0, 0], ["Ti", "2a", 0.0032, 0, 0.6542], ["Ti", "2a", 0.3122, 0, 0.1437], ["Mn", "2a", 0.4848, 0, 0.8311], ["Mn", "2a", 0.655, 0, 0.0742], ["Mn", "2a", 0.6629, 0, 0.578], ["Mn", "2a", 0.8368, 0, 0.3166], ["Mn", "4b", 0.0755, 0.2449, 0.32], ["Mn", "4b", 0.2454, 0.2469, 0.8355], ["In", "2a", 0.3264, 0, 0.5141]], "relaxed_in": "r²SCAN", "starting_structure": "a guess, made by putting other elements into a structure that a learned potential had relaxed, and scaling its cell"}, "values": {"plasma_frequency_eV": 1.46, "rms_fermi_velocity_1e5_m_per_s": 1.41, "resistivity_times_mean_free_path_1e-16_ohm_m2": 35.5, "lowest_plasma_frequency_eV": 0.93, "highest_plasma_frequency_eV": 1.85, "resistivity_times_mean_free_path_along_best_axis_1e-16_ohm_m2": 22.5, "resistivity_times_mean_free_path_along_worst_axis_1e-16_ohm_m2": 80.3}, "ground_state": {"method": "r²SCAN", "program": "dft", "energy_above_hull_meV_per_atom": 6, "magnetic_order": "antiferromagnetic"}, "notes_on_the_results": {"notes": ["The plasma frequency is 1.85 eV at 4° from c, 1.44 along b and 0.93 at 4° from the normal to the bc plane, with a root mean square of 1.46. On their own k-mesh, these sums have 0.61 states per eV and atom at the Fermi level.", "The resistivity times λ is 22.5 × 10⁻¹⁶ Ω m² at 3° from c, 36.5 along b and 80.3 at 3° from the normal to the bc plane, with a harmonic mean of 35.5.", "The remaining notes are on the crystal's structure and ground state.", "The crystal's relaxation began in space group P3m1 with 12 atoms in the primitive cell, and didn't keep that symmetry."]}, "run_times": {"this_property": ["r²SCAN single point with band energies, 8 runs (24 atoms, 240 k-points, spin-polarised): from 97 s (bands at 70 k-points) to 3.9 min (bands at 220 k-points) on 16 vCPUs, summing to 23 min.", "BoltzTraP2, band interpolation and Boltzmann transport, 3 runs (24 atoms, 28 bands): from 6 s (70 irreducible k-points) to 10 s (440 irreducible k-points) on 4 vCPUs (AMD EPYC), summing to 22 s.", "Together these used 6.2 vCPU-hours."]}}